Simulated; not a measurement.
{"property": "nucleation of a metal on a surface: a small cluster, flat against heaped", "metal": "Au", "atoms": 5, "substrate": "Ru(0001)", "series": ["Au clusters on Ru(0001), by the number of atoms", "Clusters of 5 atoms on Ru(0001), by the metal", "Clusters of 5 Au atoms, by the substrate"], "slab": "The slab was cut from the bulk crystal, and its lowest 32 atoms are held. Its cell has 64 atoms.", "method": "Plane-wave PAW DFT, with a dipole correction, a 3×3 k-mesh and 0.15 eV of Gaussian smearing, from which the energies are extrapolated to none. r²SCAN+rVV10 (cutoff 450 eV) chose the structures. RPBE (420 eV) and PBEsol (420 eV) relaxed those again wherever they give a value, with no wider search. Each of these has its own lattice constant, with r²SCAN+rVV10's c/a. In the DFT code each final energy had a search for lower electronic states with collinear spins, which doesn't try every magnetic order. There is no spin–orbit, zero-point or thermal term, and no vibrations were calculated. The free atom is in each method's lowest state, which needn't be the real atom's.", "search": "The learned potentials PET-MAD-S v1.6.0 and PET-OMat-S v1.0.0 (with D3) relaxed 200 random, grown and altered starts, and any that split or came within 4.3 Å of its periodic image was dropped. r²SCAN+rVV10 at 450 eV on a 2×2 k-mesh shifted off Γ began to relax 22 of their low structures, and went on with 7, of which 3 had the full settings. A potential also chose some of the relaxations' steps, but every structure here ends on DFT's own forces (at most 0.06 eV/Å, or 0.08 in the other relaxed methods).", "definitions": "A cluster is heaped if an atom sits on top of others, or stands over 1.2 Å above one and clearly further from the slab, so an upright one counts. Any other is called flat, and can be tilted, puckered or even three-dimensional. Either may be a saddle. One under which a bond of the slab has parted counts apart, as reacted. Reactions, alloying and defects weren't searched for. But for their difference, the energies are of the lower of flat and heaped, and a positive binding is a gain.", "known_errors": "This method missed our own marks against measurements. In r²SCAN+rVV10, dimers' binding on metals had a median error of 47% (0.09 eV; always guessing the measured median gives 34%), too strong in 6 of 14, with the right sign in 10 of 11 changes over 0.1 eV. Lone atoms' binding, nearly all on metals, had a median error of 26% (0.53 eV; always guessing the measured median gives 15%), too strong in 21 of 26, with the right sign in 48 of 62 changes over 0.1 eV. Whether the flat cluster of six is the lower gave the observed wetting in 50 of 59 pairs, and wrongly said 'wets' in 9 and 'does not wet' in 0, while guessing that metals alone are wetted gets 50. No nitride, silica or passivated face was among these. A search of twice the effort from another seed, on 25 random pairs of this sort, ended over 0.1 eV lower for 8 of 129 structures and as much higher for 1 (by at most 1.2 eV, or 11% of that one's binding against free atoms). It found 6 forms that the first hadn't, and missed 3. With a denser mesh (and a metal one layer thicker) or a wider sheet, the binding per atom of 12 clusters of four against free atoms moved by at most 0.09 eV (2%). Heaped less flat moved by at most 0.11 eV (10% of its mean size), but for one case whose new search missed the lowest heap, by 2.0 eV.", "doubts": ["Some of these results are doubtful; see the notes after them."], "energies_eV": {"heaped less flat, for the whole cluster (positive if flat is lower)": {"r²SCAN+rVV10": 0.5, "RPBE": 0.31, "PBEsol": 0.5}, "binding per atom, against lone adatoms": {"r²SCAN+rVV10": 0.15, "RPBE": 0.0, "PBEsol": 0.17}, "binding of the last atom, against a lone adatom": {"r²SCAN+rVV10": 0.28, "RPBE": -0.02, "PBEsol": 0.33}, "energy per atom over the bulk metal": {"r²SCAN+rVV10": -0.09, "RPBE": -0.29, "PBEsol": -0.12}, "binding per atom, against free atoms": {"r²SCAN+rVV10": 3.91, "RPBE": 2.75, "PBEsol": 3.85}, "binding against two clusters, of 3 and 2 atoms": {"r²SCAN+rVV10": 0.32, "RPBE": -0.06, "PBEsol": 0.37}}, "agreement_on_the_sign": {"heaped less flat, for the whole cluster (positive if flat is lower)": "all 3 methods agree", "binding per atom, against lone adatoms": "too close to tell, as a value is within 0.04 eV of zero"}, "structures_in_r²SCAN+rVV10": {"surface_cell_ang": [[10.79, 0.0], [5.39, 9.34]], "flat": {"shape": "planar", "raised_atoms": 0, "distances_between_neighbours_ang": [2.79, 2.79, 2.8, 2.84, 2.84, 2.91, 2.91], "each_atom's_nearest_in_the_slab_ang": ["Ru 2.70, Ru 2.76, Ru 2.81", "Ru 2.77, Ru 2.77, Ru 2.89", "Ru 2.70, Ru 2.76, Ru 2.81", "Ru 2.68, Ru 2.76, Ru 2.76", "Ru 2.68, Ru 2.76, Ru 2.76"], "heights_over_the_clean_slab's_highest_atom_but_H_ang": [2.26, 2.32, 2.26, 2.22, 2.22], "largest_move_of_a_slab_atom_but_H_ang": 0.04, "bader_charge_e": -1.04, "atoms'_Hirshfeld_moments_muB": [0.0, 0.0, 0.0, 0.0, 0.0], "moment_of_the_cell_muB": 0.0, "work_function_eV": 4.7, "binding_within_the_cluster_lifted_off_and_frozen_eV": 8.72, "binding_of_that_frozen_cluster_to_the_slab_eV": 10.82, "distance_to_its_periodic_image_ang": 5.2, "atoms_from_its_middle_ang": ["Au 2.00 -0.46 0.00", "Au -0.91 -0.52 0.06", "Au 0.60 1.96 0.00", "Au 0.55 -2.90 -0.03", "Au -2.24 1.93 -0.03"], "nearest_slab_atoms_ang": ["Ru -3.52 2.65 -2.27", "Ru 0.54 -4.38 -2.27", "Ru 1.90 2.67 -2.26", "Ru 3.26 0.31 -2.26", "Ru -0.81 2.68 -2.26", "Ru 1.92 -2.04 -2.26", "Ru -0.84 -2.04 -2.26", "Ru -2.19 0.29 -2.26", "Ru 0.55 0.32 -2.28"]}, "heaped": {"shape": "three-dimensional", "raised_atoms": 1, "distances_between_neighbours_ang": [2.74, 2.74, 2.75, 2.75, 2.91, 2.92, 2.98, 2.98], "each_atom's_nearest_in_the_slab_ang": ["Ru 2.68, Ru 2.70, Ru 2.79", "Ru 2.68, Ru 2.73, Ru 2.79", "Ru 2.68, Ru 2.73, Ru 2.79", "Ru 4.28", "Ru 2.68, Ru 2.70, Ru 2.79"], "heights_over_the_clean_slab's_highest_atom_but_H_ang": [2.21, 2.23, 2.23, 4.0, 2.21], "largest_move_of_a_slab_atom_but_H_ang": 0.05, "bader_charge_e": -0.95, "atoms'_Hirshfeld_moments_muB": [0.0, 0.0, 0.0, 0.0, 0.0], "moment_of_the_cell_muB": 0.0, "work_function_eV": 4.88, "binding_within_the_cluster_lifted_off_and_frozen_eV": 7.98, "binding_of_that_frozen_cluster_to_the_slab_eV": 11.05, "distance_to_its_periodic_image_ang": 6.8, "atoms_from_its_middle_ang": ["Au -2.01 -0.52 -0.37", "Au 0.56 -2.01 -0.35", "Au 2.02 0.52 -0.35", "Au -0.01 0.01 1.43", "Au -0.55 2.01 -0.37"], "nearest_slab_atoms_ang": ["Ru -0.68 3.53 -2.56", "Ru -3.40 -1.17 -2.56", "Ru 0.68 -3.51 -2.57", "Ru 3.37 1.17 -2.57", "Ru 0.68 1.19 -2.63", "Ru -0.69 -1.19 -2.63", "Ru -2.04 1.18 -2.57", "Ru 2.04 -1.18 -2.57"]}}, "lone_adatom": {"binding_against_the_free_atom_eV": {"r²SCAN+rVV10": 3.75, "RPBE": 2.75, "PBEsol": 3.68}, "in_r²SCAN+rVV10": {"each_atom's_nearest_in_the_slab_ang": ["Ru 2.68, Ru 2.68, Ru 2.68"], "heights_over_the_clean_slab's_highest_atom_but_H_ang": [2.17], "largest_move_of_a_slab_atom_but_H_ang": 0.02, "bader_charge_e": -0.27, "atoms'_Hirshfeld_moments_muB": [0.0], "moment_of_the_cell_muB": 0.0, "work_function_eV": 4.89}}, "free_atom's_unpaired_electrons": {"r²SCAN+rVV10": 1.0, "RPBE": 1.0, "PBEsol": 1.0}, "bulk_metal_cohesive_energy_eV": {"r²SCAN+rVV10": 3.82, "RPBE": 2.46, "PBEsol": 3.73}, "clean_slab_in_r²SCAN+rVV10": {"work_function_eV": 5.15}, "other_runs": "Those of the lone adatom, the clean slab and the other references are in this pair's record of two atoms, and each smaller cluster's in its own.", "notes_on_the_results": {"doubts": ["With 4 and 5 Au a learned potential gave a lower structure that came too near its periodic image, such as an endless chain, so a larger cell may hold a lower and longer shape.", "The program questioned the state or energy of the lone adatom in r²SCAN+rVV10 (unconfirmed_nonmagnetic_state), the flat cluster of 4 in r²SCAN+rVV10 (unconfirmed_nonmagnetic_state) and the heaped cluster of 4 in r²SCAN+rVV10 (unconfirmed_nonmagnetic_state)."]}, "run_times": ["search for a cluster's structures on the learned potential PET-MAD-S v1.6.0 (69 atoms): 376 s on 8 vCPUs (AMD EPYC).", "search for a cluster's structures on the learned potential PET-OMat-S v1.0.0 (69 atoms): 136 s on 8 vCPUs (AMD EPYC).", "r²SCAN+rVV10 points of a first look at a cluster (first steps chosen on PET-MAD-S v1.6.0, corrected to them), in the DFT code, 13 runs (69 atoms): 95 to 230 s each on 8 vCPUs (AMD EPYC, Intel Xeon).", "r²SCAN+rVV10 points of a first look at a cluster (first steps chosen on PET-OMat-S v1.0.0, corrected to them), in the DFT code, 9 runs (69 atoms): 75 to 170 s each on 8 vCPUs (AMD EPYC, Intel Xeon).", "r²SCAN+rVV10 points that relax a cluster, with the search for lower states (first steps chosen on PET-MAD-S v1.6.0, corrected to them), in the DFT code, 2 runs (69 atoms): 1,077 to 1,689 s each on 16 vCPUs (AMD EPYC, Intel Xeon).", "r²SCAN+rVV10 points that relax a cluster, with the search for lower states (first steps chosen on PET-OMat-S v1.0.0, corrected to them), in the DFT code (69 atoms): 990 s on 16 vCPUs (AMD EPYC).", "RPBE points that relax a cluster, with the search for lower states (first steps chosen on PET-MAD-S v1.6.0, corrected to them), in the DFT code (69 atoms): 270 s on 16 vCPUs (AMD EPYC).", "PBEsol points that relax a cluster, with the search for lower states (first steps chosen on PET-MAD-S v1.6.0, corrected to them), in the DFT code (69 atoms): 220 s on 16 vCPUs (AMD EPYC).", "r²SCAN+rVV10 single points of a cluster lifted off its slab, with the search for lower states, in the DFT code, 2 runs (5 atoms): 51 to 164 s each on 8 vCPUs (AMD EPYC, Intel Xeon).", "RPBE points that relax a cluster, with the search for lower states (first steps chosen on PET-OMat-S v1.0.0, corrected to them), in the DFT code (69 atoms): 485 s on 16 vCPUs (Intel Xeon).", "PBEsol points that relax a cluster, with the search for lower states (first steps chosen on PET-OMat-S v1.0.0, corrected to them), in the DFT code (69 atoms): 211 s on 16 vCPUs (AMD EPYC)."]}